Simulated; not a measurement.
{"formula": "Sr3Gd4O9", "space_group": "R3", "property": "surface energy and band edges", "of": {"face": "(0 0 0 1)", "terminations": ["Gd, with 3 O at 1.26 Å beneath it as cut", "Gd, with 3 O at 1.04 Å beneath it as cut"]}, "method": {"name": "r²SCAN on a slab", "program": "dft"}, "notes": ["The cut breaks 19.2 Gd–O (2.41 to 2.59 Å) bonds per nm², for the two new faces together.", "The slab's two sides differ, so its energy and stress are their means, and any pair of numbers is in the order of the terminations.", "The slab is bare and stoichiometric. A learned potential (PET-OMat, with Tb for Gd) chose its cut.", "The remaining notes are on the crystal's structure and ground state.", "The gap in r²SCAN is typically 20 to 30% too narrow, by our tests.", "r²SCAN can choose the wrong magnetic order, or give one to a crystal that really has none."], "caution": "Some of these results are doubtful; see the notes after them.", "structure": {"cell": {"a": 6.008, "c": 25.688}, "sites": [["Sr", "3a", 0, 0, 0], ["Sr", "3a", 0, 0, 0.1771], ["Sr", "3a", 0, 0, 0.5693], ["Gd", "3a", 0, 0, 0.3076], ["Gd", "3a", 0, 0, 0.4333], ["Gd", "3a", 0, 0, 0.7433], ["Gd", "3a", 0, 0, 0.8717], ["O", "9b", 0.0201, 0.6239, 0.0361], ["O", "9b", 0.0665, 0.3369, 0.9226], ["O", "9b", 0.0713, 0.732, 0.4825]], "relaxed_in": "r²SCAN", "starting_structure": "a guess, made by putting other elements into a known structure and scaling its cell", "slab": {"atoms": 48, "thickness_A": 25.7, "surface_cell": {"a": 6.01, "b": 6.01, "gamma": 120.0}}}, "values": {"mean_surface_energy_J_per_m2": null, "ionisation_energy_eV": null, "electron_affinity_eV": null}, "ground_state": {"method": "r²SCAN", "program": "dft", "energy_above_hull_meV_per_atom": 75, "magnetic_order": "ferrimagnetic", "kind_of_order_is_decided_in_this_method": false}, "notes_on_the_results": {"notes": ["Those differ slightly, which adds to the error of any difference between the runs, and can by itself fail a check.", "As cut, the slab has an electric field inside, from a polar cut or from charge that passes between its sides, and it wasn't relaxed. Another termination of this face needn't have one. Such a field tilts a slab's levels, and makes its energy depend on its thickness. So its figures are unreliable, and none is given as a value.", "The remaining notes are on the crystal's structure and ground state.", "The magnetic order is undecided, since the lowest states are too close to rank with confidence. Its opposed Gd moments are equal, as in an antiferromagnet, and it counts as ferrimagnetic only because no symmetry relates their sites."], "on_the_method": {"known_error": "None applies, since it gives no value."}}, "run_times": {"this_property": ["The learned potential PET-OMat, first guess at the structure, which DFT may not use (16 atoms): 12 s on 4 vCPUs (AMD EPYC).", "The learned potential PET-OMat, screening and relaxations of candidate slabs, 6 runs (at most 96 atoms): from 81 s (1 face) to 8.1 min (16 faces) on 16 vCPUs, summing to 23 min.", "r²SCAN single point, 22 runs (spin-polarised): from 33 s (48 atoms, 8 k-points, cell with vacuum) to 18 min (80 atoms, 45 k-points, cell with vacuum) on 16 vCPUs (AMD EPYC), summing to 2.2 h.", "r²SCAN single point, 6 runs (16 atoms, spin-polarised): from 49 s (48 k-points) to 62 s (56 k-points) on 4 vCPUs (AMD EPYC), summing to 5.8 min.", "r²SCAN single point, 3 runs (27 k-points, spin-polarised, cell with vacuum): from 14 min (128 atoms) to 30 min (160 atoms) on 32 vCPUs (Intel Xeon), summing to 64 min.", "r²SCAN single point, 2 runs (48 atoms, spin-polarised, cell with vacuum): 4.0 min (16 k-points) and 17 min (81 k-points) on 16 vCPUs (AMD EPYC).", "r²SCAN relaxation in a fixed cell, 3 runs (spin-polarised, cell with vacuum): from 2.1 min (48 atoms, 6 k-points, 10 steps) to 10 min (80 atoms, 24 k-points, 5 steps) on 16 vCPUs (AMD EPYC), summing to 17 min.", "r²SCAN single point with band energies (80 atoms, 45 k-points, bands at 17 k-points, spin-polarised, cell with vacuum): 19 min on 16 vCPUs (AMD EPYC).", "r²SCAN single point with band energies, 2 runs (16 atoms, bands at 1 k-point, spin-polarised): 20 s (32 k-points) and 21 s (25 k-points) on 4 vCPUs (AMD EPYC).", "HSE06 single point with band energies (16 atoms, 25 k-points, bands at 1 k-point, spin-polarised): 46 s on 16 vCPUs (AMD EPYC).", "HSE06 single point (48 atoms, 8 k-points, spin-polarised, cell with vacuum): 11 min on 16 vCPUs (Intel Xeon).", "Together these used 95 vCPU-hours.", "These runs were for 9 cuts of its faces together."]}}